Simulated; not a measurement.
{"material": "P4₂/mnm TaO₂(100) on P6₃mc GaN(11-20)", "family": "metals on semiconductors and insulators", "design": {"substrate": "GaN", "film": "TaO2", "fit": 1}, "method": "One abrupt interface between two stoichiometric slabs in vacuum, at 0 K, with the film strained to the substrate. Indices are on the axes of each space group's standard setting. Each crystal was relaxed beforehand in r²SCAN+rVV10 in VASP. The learned potential PET-MAD ranked its faces and endings, and with D3 chose the arrangement, and but for magnetic metals and some other magnets set the film's thinning and inner displacements and each slab's far face, which DFT holds as they are. r²SCAN+rVV10 in our DFT code (PAW, 480 eV, dipole correction) relaxed up to 6 Å on each side of the interface, and the same atoms of each slab alone, for up to three pairs of endings. The values are those of the pair with the highest work of separation less the cost of its two cuts, which is the potential's less what the bare slabs gain in DFT. Band edges are those of the unstrained bulk crystals in HSE06, plus any spin–orbit shift from r²SCAN in VASP, lined up by the atoms' potentials in each slab's middle, and followed to the interface along any field there.", "check_against_measurements": {"summary": "The barriers were compared with published measurements on 249 pairs, whatever face was measured and with a pair's two barriers related by its measured gap, and were 0.45 eV off for electrons and 0.53 for holes (root mean square), with the largest misses on wide gaps. Their differences between two substrates under one metal beat predicting none, though for electrons only narrowly without the gaps of over 5 eV, but those between two metals on one substrate didn't: they were 0.44 eV off against 0.38, though 70% of those measured at 0.2 eV or more had the right sign. The works were compared with those of 62 pairs, mostly from liquid drops on ceramics or glass and then raised by 28% (the median by which the solid metals' calculated surface energies exceed their liquids' measured surface tensions), and were 0.76 J/m² too high on average, most of all on nitrides, SiC and diamond, and their differences were worse than predicting none (1.04 against 0.54 J/m²). The dipole is unchecked. Where two metals' barriers were calculated to differ by 0.65 eV or more, the measured difference was typically a third of that, so a ranking of metals is the calculation's, and may not hold in real contacts. The 25 electron barriers that were calculated at 0.6 eV or less, with 1.5 eV or more for holes, were 0.5 eV too low on average. About a fifth of the library was added after this comparison: most of its magnets, ordered alloys and semimetals, every crystal of over 24 atoms, and those with Pr, Nd or a noble gas. Eleven electron barriers with those metals, seven of them Cr's, were then 0.77 eV off, or 0.43 without Cr on BN, which was 2.2 eV too low. Three more were stopped unfinished.", "properties": {"electron barrier": {"bar": "missed, with an error in a change of substrate of 0.63 eV, against a bar of 0.40 and 1.31 for predicting no change", "least_change_taken_as_resolved": "0.65 eV"}, "hole barrier": {"bar": "missed, with an error in a change of substrate of 0.80 eV, against a bar of 0.40 and 1.71 for predicting no change", "least_change_taken_as_resolved": "0.8 eV"}}, "failed": {"a barrier's change between two metals on one substrate": "an error of 0.44 eV, against a bar of 0.40 and 0.38 for predicting no change", "work of separation": "an error in a change of 1.04 J/m², against a bar of 0.45 and 0.54 for predicting no change"}}, "known_limit": "Against measurements of liquid metals on crystals with a gap, this method's works of separation did worse than predicting no change. They are those of ideal, clean faces, and can be many times the measured ones, above all on diamond, SiC and nitrides.", "warnings": ["Nothing tests how far the two crystals would react in time, or whether this interface could be grown. Other faces, endings or oxygen contents can give very different values."], "caution": "Some of these results are doubtful; see the notes after them.", "substrate": {"formula": "GaN", "space_group": "P6_3mc", "lattice_lengths_A": [3.182, 3.182, 5.183], "face": "(11-20)", "cells_in_the_ending": 1, "outer_planes_before_relaxing": "Ga₂N₂, Ga₂N₂ at 1.6 Å", "on_the_relaxed_bare_face": "each element's outermost atom lies at a depth of 0.0 Å for N and 0.2 Å for Ga", "hse06_gap_eV": 3.2, "r2scan_rvv10_gap_without_spin_orbit_coupling_eV": 2.32, "spin_orbit_coupling_included": true, "bare_ionisation_energy_eV": 6.62, "bare_electron_affinity_eV": 3.43}, "film": {"formula": "TaO2", "space_group": "P4_2/mnm", "lattice_lengths_A": [4.948, 4.948, 2.853], "face": "(100)", "cells_in_the_ending": 1, "outer_planes_before_relaxing": "O, Ta at 1.1 Å, O at 2.1 Å, O at 2.5 Å", "on_the_relaxed_bare_face": "each element's outermost atom lies at a depth of 0.0 Å for O and 1.4 Å for Ta", "note": "The lattice lengths are the unstrained crystal's, and the bare levels the strained film's.", "bare_work_function_eV": 5.06}, "fit": "2 cells of TaO₂(100) on 1 of GaN(11-20), with [010] along [0001], in 28.6 Å² and 78 atoms; the film is strained by +4.7% and −3.4% in the plane and −1.7% along its normal", "values": {"electron_barrier_eV": 0.32, "hole_barrier_eV": 2.88, "work_of_separation_J_per_m2": 2.13, "shortest_distance_across_A": 1.85, "interface_dipole_eV": 1.31}, "standard_errors": {"electron_barrier_eV": 0.2, "hole_barrier_eV": 0.2, "interface_dipole_eV": 0.2}, "definitions": {"electron_barrier_eV": "The substrate's conduction edge less the Fermi level.", "hole_barrier_eV": "The Fermi level less the substrate's valence edge.", "work_of_separation_J_per_m2": "The energy to part the interface into two relaxed slabs, with the film still strained.", "shortest_distance_across_A": "The shortest distance between an atom of the substrate and one of the film.", "interface_dipole_eV": "How far joining raises the film's levels against the substrate's, from where a common vacuum level puts them.", "standard_errors": "Rough allowances for tied endings, a field in a slab, charge in r²SCAN's bands or a semimetal's gap on the k-mesh. They aren't statistical, and leave out the method's own error."}, "search": ["the learned potential PET-MAD, with D3's dispersion, relaxed 32 placings, and has a work of separation of 2.06 J/m² for this one", "GaN ends, before relaxing and in one cell of its face, in Ga₂N₂, Ga₂N₂ at 1.6 Å", "TaO₂ ends, before relaxing and in one cell of its face, in O, Ta at 1.1 Å, O at 2.1 Å, O at 2.5 Å"], "other_endings": [], "bonding": "shortest distance across 1.85 Å (O–Ga, the film's atom first); contacts within 1.17 times their covalent radii and 0.7 Å of both atoms' shortest: O–Ga 7.0 per nm² at 1.85–1.86 Å, Ta–N 7.0 per nm² at 2.24–2.27 Å", "structure": {"cell_A": [[5.183, 0.0, 0.0], [0.0, 5.512, 0.0], [0.0, 0.0, 44.8]], "symbols": "Ga Ga N N Ga Ga N N Ga Ga N N Ga Ga N N Ga Ga N N Ga Ga N N Ga Ga N N Ga Ga N N Ga Ga N N Ga Ga N N Ga Ga N N Ga Ga N N O Ta O O Ta O O Ta O O Ta O O Ta O O Ta O O Ta O O Ta O O Ta O O Ta O", "substrate_atoms": 48, "positions_from_the_learned_potential_A": [[5.06, 0.73, 7.34], [2.46, 4.78, 7.33], [3.25, 0.93, 7.11], [0.66, 4.57, 7.11], [5.18, 3.65, 8.66], [2.59, 1.86, 8.66], [3.23, 3.68, 8.69], [0.64, 1.84, 8.69], [5.18, 0.91, 10.31], [2.59, 4.6, 10.31], [3.22, 0.93, 10.28], [0.63, 4.58, 10.28], [5.18, 3.67, 11.88], [2.59, 1.84, 11.88], [3.23, 3.67, 11.88], [0.64, 1.84, 11.88], [5.18, 0.92, 13.47], [2.59, 4.59, 13.47], [3.23, 0.92, 13.47], [0.64, 4.59, 13.47], [5.18, 3.67, 15.06], [2.59, 1.84, 15.06], [3.23, 3.67, 15.06], [0.64, 1.84, 15.06], [5.18, 0.92, 16.65], [2.59, 4.59, 16.65], [3.23, 0.92, 16.65], [0.64, 4.59, 16.65], [5.18, 3.67, 18.24], [2.59, 1.84, 18.24], [3.23, 3.67, 18.24], [0.64, 1.84, 18.24], [0.0, 0.92, 19.82], [2.59, 4.6, 19.81], [3.24, 0.91, 19.83], [0.64, 4.59, 19.85], [5.17, 3.66, 21.39], [2.58, 1.85, 21.34], [3.22, 3.68, 21.45], [0.63, 1.83, 21.46], [5.17, 0.89, 23.04], [2.57, 4.63, 22.99], [3.23, 0.93, 22.94], [0.62, 4.58, 23.03], [5.1, 3.59, 24.48], [2.54, 1.94, 24.34], [3.19, 3.74, 24.7], [0.59, 1.79, 24.69], [1.26, 0.38, 37.69], [0.99, 4.52, 36.35], [4.92, 0.38, 35.54], [2.48, 4.51, 35.17], [3.56, 0.37, 34.0], [4.71, 4.51, 32.98], [2.07, 0.38, 32.72], [0.99, 4.51, 31.58], [5.08, 0.37, 30.44], [2.53, 4.49, 30.26], [3.55, 0.46, 29.2], [4.03, 4.55, 27.81], [1.78, 0.37, 28.02], [2.49, 4.63, 26.5], [2.83, 0.92, 25.86], [1.26, 3.14, 37.69], [0.99, 1.76, 36.35], [4.92, 3.14, 35.54], [2.48, 1.75, 35.17], [3.56, 3.13, 34.0], [4.71, 1.75, 32.98], [2.07, 3.14, 32.72], [0.99, 1.76, 31.58], [5.16, 3.14, 30.39], [2.53, 1.8, 30.35], [3.62, 3.08, 29.21], [4.61, 1.74, 27.89], [2.15, 2.97, 27.77], [1.01, 1.76, 26.83], [0.75, 3.95, 26.11]], "relaxed_positions_A": [[5.06, 0.73, 7.34], [2.46, 4.78, 7.33], [3.25, 0.93, 7.11], [0.66, 4.57, 7.11], [5.18, 3.65, 8.66], [2.59, 1.86, 8.66], [3.23, 3.68, 8.69], [0.64, 1.84, 8.69], [5.18, 0.91, 10.31], [2.59, 4.6, 10.31], [3.22, 0.93, 10.28], [0.63, 4.58, 10.28], [5.18, 3.67, 11.88], [2.59, 1.84, 11.88], [3.23, 3.67, 11.88], [0.64, 1.84, 11.88], [5.18, 0.92, 13.47], [2.59, 4.59, 13.47], [3.23, 0.92, 13.47], [0.64, 4.59, 13.47], [5.18, 3.67, 15.06], [2.59, 1.84, 15.06], [3.23, 3.67, 15.06], [0.64, 1.84, 15.06], [5.18, 0.92, 16.65], [2.59, 4.59, 16.65], [3.23, 0.92, 16.65], [0.64, 4.59, 16.65], [5.18, 3.67, 18.24], [2.59, 1.84, 18.24], [3.23, 3.67, 18.24], [0.64, 1.84, 18.24], [0.0, 0.91, 19.84], [2.59, 4.6, 19.83], [3.24, 0.92, 19.81], [0.64, 4.59, 19.83], [5.18, 3.66, 21.42], [2.59, 1.85, 21.37], [3.23, 3.69, 21.43], [0.64, 1.82, 21.44], [5.19, 0.87, 23.06], [2.58, 4.63, 23.03], [3.25, 0.94, 22.94], [0.63, 4.56, 23.02], [5.1, 3.57, 24.52], [2.58, 1.95, 24.4], [3.2, 3.78, 24.67], [0.65, 1.76, 24.64], [1.32, 0.43, 37.74], [1.05, 4.57, 36.4], [4.98, 0.43, 35.59], [2.54, 4.56, 35.22], [3.62, 0.42, 34.04], [4.77, 4.56, 33.03], [2.13, 0.43, 32.76], [1.05, 4.56, 31.63], [5.1, 0.42, 30.54], [2.56, 4.53, 30.33], [3.61, 0.47, 29.24], [4.08, 4.62, 27.81], [1.88, 0.41, 28.15], [2.41, 4.74, 26.54], [3.05, 0.98, 25.9], [1.32, 3.19, 37.74], [1.05, 1.81, 36.4], [4.98, 3.19, 35.59], [2.54, 1.8, 35.22], [3.62, 3.18, 34.04], [4.77, 1.8, 33.03], [2.13, 3.18, 32.76], [1.05, 1.81, 31.63], [5.21, 3.18, 30.43], [2.58, 1.87, 30.39], [3.64, 3.18, 29.23], [4.72, 1.75, 28.04], [2.27, 2.95, 27.8], [1.05, 1.71, 26.87], [0.79, 3.77, 26.15]], "largest_force_eV_per_A": 0.057}, "notes_on_the_results": {"warnings": ["The Fermi level has reached r²SCAN's own conduction band, whose carriers hold it back, so the barriers are less sure. The edges are read just behind the relaxed atoms.", "The joined cell has rearranged, moving an atom of O in TaO₂ by 3.2 Å, and another search could end elsewhere."]}, "run_times": ["structure search with the learned potential PET-MAD and D3 (78 atoms): 256 s on 16 vCPUs (AMD EPYC).", "r²SCAN+rVV10 potentials and edges of a bulk crystal in our DFT code (4 atoms): 6 s on 16 vCPUs (Intel Xeon).", "HSE06 band edges of a bulk crystal in our DFT code (4 atoms): 9 s on 16 vCPUs (Intel Xeon).", "r²SCAN+rVV10 relaxation of a slab in our DFT code, 3 runs (30 to 78 atoms): 40 to 457 s each on 16 vCPUs (AMD EPYC, Intel Xeon).", "r²SCAN+rVV10 single point of a slab in our DFT code, 3 runs (30 to 78 atoms): 21 to 99 s each on 16 vCPUs (AMD EPYC)."]}